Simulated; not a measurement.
{"material": "Pnma PdGe(111) on Fm-3m ThO₂(111)", "family": "metals on semiconductors and insulators", "design": {"substrate": "ThO2", "film": "PdGe", "fit": 1}, "method": "One abrupt interface between two stoichiometric slabs in vacuum, at 0 K, with the film strained to the substrate. Indices are on the axes of each space group's standard setting. Each crystal was relaxed beforehand in r²SCAN+rVV10 in VASP. The learned potential PET-MAD ranked its faces and endings, and with D3 chose the arrangement, and but for magnetic metals and some other magnets set the film's thinning and inner displacements and each slab's far face, which DFT holds as they are. r²SCAN+rVV10 in our DFT code (PAW, 480 eV, dipole correction) relaxed up to 6 Å on each side of the interface, and the same atoms of each slab alone, for up to three pairs of endings. The values are those of the pair with the highest work of separation less the cost of its two cuts, which is the potential's less what the bare slabs gain in DFT. Band edges are those of the unstrained bulk crystals in HSE06, plus any spin–orbit shift from r²SCAN in VASP, lined up by the atoms' potentials in each slab's middle, and followed to the interface along any field there.", "check_against_measurements": {"summary": "The barriers were compared with published measurements on 249 pairs, whatever face was measured and with a pair's two barriers related by its measured gap, and were 0.45 eV off for electrons and 0.53 for holes (root mean square), with the largest misses on wide gaps. Their differences between two substrates under one metal beat predicting none, though for electrons only narrowly without the gaps of over 5 eV, but those between two metals on one substrate didn't: they were 0.44 eV off against 0.38, though 70% of those measured at 0.2 eV or more had the right sign. The works were compared with those of 62 pairs, mostly from liquid drops on ceramics or glass and then raised by 28% (the median by which the solid metals' calculated surface energies exceed their liquids' measured surface tensions), and were 0.76 J/m² too high on average, most of all on nitrides, SiC and diamond, and their differences were worse than predicting none (1.04 against 0.54 J/m²). The dipole is unchecked. Where two metals' barriers were calculated to differ by 0.65 eV or more, the measured difference was typically a third of that, so a ranking of metals is the calculation's, and may not hold in real contacts. The 25 electron barriers that were calculated at 0.6 eV or less, with 1.5 eV or more for holes, were 0.5 eV too low on average. About a fifth of the library was added after this comparison: most of its magnets, ordered alloys and semimetals, every crystal of over 24 atoms, and those with Pr, Nd or a noble gas. Eleven electron barriers with those metals, seven of them Cr's, were then 0.77 eV off, or 0.43 without Cr on BN, which was 2.2 eV too low. Three more were stopped unfinished.", "properties": {"electron barrier": {"bar": "missed, with an error in a change of substrate of 0.63 eV, against a bar of 0.40 and 1.31 for predicting no change", "least_change_taken_as_resolved": "0.65 eV"}, "hole barrier": {"bar": "missed, with an error in a change of substrate of 0.80 eV, against a bar of 0.40 and 1.71 for predicting no change", "least_change_taken_as_resolved": "0.8 eV"}}, "failed": {"a barrier's change between two metals on one substrate": "an error of 0.44 eV, against a bar of 0.40 and 0.38 for predicting no change", "work of separation": "an error in a change of 1.04 J/m², against a bar of 0.45 and 0.54 for predicting no change"}}, "known_limit": "Against measurements of liquid metals on crystals with a gap, this method's works of separation did worse than predicting no change. They are those of ideal, clean faces, and can be many times the measured ones, above all on diamond, SiC and nitrides. Our DFT code often warns that a k-mesh, which is shifted off Γ, lacks the crystal's symmetry. For 107 bulk crystals with that warning, the HSE06 gaps were within 0.1 eV of VASP's. Its effect on the slabs is untested.", "warnings": ["Nothing tests how far the two crystals would react in time, or whether this interface could be grown. Other faces, endings or oxygen contents can give very different values."], "substrate": {"formula": "ThO2", "space_group": "Fm-3m", "lattice_lengths_A": [5.59, 5.59, 5.59], "face": "(111)", "cells_in_the_ending": 1, "outer_planes_before_relaxing": "O, Th at 0.8 Å, O at 1.6 Å", "on_the_relaxed_bare_face": "each element's outermost atom lies at a depth of 0.0 Å for O and 0.8 Å for Th", "hse06_gap_eV": 6.03, "r2scan_rvv10_gap_without_spin_orbit_coupling_eV": 4.88, "spin_orbit_coupling_included": true, "bare_ionisation_energy_eV": 6.94, "bare_electron_affinity_eV": 0.91}, "film": {"formula": "PdGe", "space_group": "Pnma", "lattice_lengths_A": [5.766, 3.518, 6.301], "face": "(111)", "cells_in_the_ending": 1, "outer_planes_before_relaxing": "Pd, Pd at 0.3 Å, PdGe at 1.2 Å, PdGe₂ at 1.6 Å", "on_the_relaxed_bare_face": "each element's outermost atom lies at a depth of 0.0 Å for Pd and 0.6 Å for Ge", "note": "The lattice lengths are the unstrained crystal's, and the bare levels the strained film's.", "bare_work_function_eV": 4.56}, "fit": "2 cells of PdGe(111) on 7 of ThO₂(111), with [1-10] along [1-21], in 94.7 Å² and 206 atoms; the film is strained by +1.8% and −1.3% in the plane and +0.0% along its normal", "values": {"electron_barrier_eV": 2.8, "hole_barrier_eV": 3.23, "work_of_separation_J_per_m2": 0.91, "shortest_distance_across_A": 2.19, "interface_dipole_eV": 0.85}, "standard_errors": {}, "definitions": {"electron_barrier_eV": "The substrate's conduction edge less the Fermi level.", "hole_barrier_eV": "The Fermi level less the substrate's valence edge.", "work_of_separation_J_per_m2": "The energy to part the interface into two relaxed slabs, with the film still strained.", "shortest_distance_across_A": "The shortest distance between an atom of the substrate and one of the film.", "interface_dipole_eV": "How far joining raises the film's levels against the substrate's, from where a common vacuum level puts them."}, "search": ["the learned potential PET-MAD, with D3's dispersion, relaxed 48 placings of 3 pairs of endings, and has a work of separation of 0.93 J/m² for this one", "ThO₂ ends, before relaxing and in one cell of its face, in O, Th at 0.8 Å, O at 1.6 Å", "PdGe ends, before relaxing and in one cell of its face, in Pd, Pd at 0.3 Å, PdGe at 1.2 Å, PdGe₂ at 1.6 Å"], "other_endings": ["in the same DFT with PdGe ending in Pd, PdGe at 0.9 Å, PdGe₂ at 1.3 Å, Ge at 1.6 Å (the cut goes through a plane of Pd₂, and leaves it partly filled, with Pd), which ranks 0.04 J/m² behind: electron barrier 2.45 eV, hole barrier 3.58 eV, dipole +1.38 eV and work of separation 0.84 J/m², with a bare work function of 4.74 eV for PdGe and Ge–O nearest across (its joined cell's furthest atom, of Pd, moved 0.65 Å)", "in the same DFT with PdGe ending in PdGe, PdGe₂ at 0.4 Å, Ge at 0.8 Å, Pd₂ at 1.7 Å, which ranks 0.07 J/m² behind: electron barrier 2.57 eV, hole barrier 3.46 eV, dipole +1.24 eV and work of separation 0.85 J/m², with a bare work function of 4.72 eV for PdGe and Ge–O nearest across (its joined cell's furthest atom, of Pd, moved 0.36 Å)"], "bonding": "shortest distance across 2.19 Å (Pd–O, the film's atom first); contacts within 1.17 times their covalent radii and 0.7 Å of both atoms' shortest: Pd–O 4.2 per nm² at 2.19–2.30 Å, Pd–Th 1.1 per nm² at 3.89 Å", "structure": {"cell_A": [[0.0, 6.846, 0.0], [-13.834, -3.423, 0.0], [0.0, 0.0, 44.8]], "symbols": "O Th O O Th O O Th O O Th O O Th O O Th O O Th O O Th O O Th O O Th O O Th O O Th O O Th O O Th O O Th O O Th O O Th O O Th O O Th O O Th O O Th O O Th O O Th O O Th O O Th O O Th O O Th O O Th O O Th O O Th O O Th O O Th O O Th O O Th O O Th O O Th O O Th O O Th O O Th O O Th O O Th O O Th O Ge Pd Ge Ge Pd Ge Pd Pd Ge Pd Ge Ge Pd Ge Pd Pd Ge Pd Ge Ge Pd Ge Pd Pd Ge Pd Ge Ge Pd Ge Pd Pd Ge Pd Ge Ge Pd Ge Pd Pd Ge Pd Ge Ge Pd Ge Pd Pd Ge Pd Ge Ge Pd Ge Pd Pd Ge Pd Ge Ge Pd Ge Pd Pd Ge Pd Ge Ge Pd Ge Pd Pd Ge Pd Ge Ge Pd Ge Pd Pd", "substrate_atoms": 126, "positions_from_the_learned_potential_A": [[-11.86, 0.0, 6.58], [-9.88, 1.14, 7.32], [-11.86, 2.28, 8.16], [-9.88, 1.14, 9.67], [-11.86, 2.28, 10.49], [-11.86, 0.0, 11.31], [-11.86, 2.28, 12.92], [-11.86, 0.0, 13.73], [-9.88, 1.14, 14.53], [-11.86, 0.0, 16.15], [-9.88, 1.14, 16.95], [-11.86, 2.28, 17.76], [-9.88, 1.15, 19.38], [-11.85, 2.29, 20.2], [-11.86, 0.02, 20.99], [-11.84, 2.33, 22.54], [-11.88, 0.04, 23.37], [-9.93, 1.17, 24.11], [-7.91, 0.0, 6.58], [-5.93, 1.14, 7.32], [-7.91, 2.28, 8.16], [-5.93, 1.14, 9.67], [-7.91, 2.28, 10.49], [-7.9, 0.0, 11.31], [-7.9, 2.28, 12.92], [-7.9, 0.0, 13.73], [-5.93, 1.14, 14.53], [-7.9, 0.0, 16.15], [-5.93, 1.14, 16.95], [-7.9, 2.28, 17.76], [-5.93, 1.14, 19.38], [-7.9, 2.28, 20.21], [-7.91, -0.03, 20.98], [-7.9, 2.23, 22.54], [-7.9, -0.04, 23.37], [-5.95, 1.11, 24.1], [-9.89, 3.42, 6.58], [-7.91, 4.56, 7.32], [-9.88, -1.14, 8.16], [-7.9, 4.56, 9.67], [-9.88, -1.14, 10.49], [-9.88, 3.42, 11.31], [-9.88, -1.14, 12.92], [-9.88, 3.42, 13.73], [-7.9, 4.56, 14.53], [-9.88, 3.42, 16.15], [-7.9, 4.56, 16.95], [-9.88, -1.14, 17.76], [-7.91, 4.55, 19.37], [-9.88, -1.14, 20.2], [-9.86, 3.43, 21.04], [-9.89, -1.13, 22.54], [-9.86, 3.45, 23.42], [-7.88, 4.52, 23.97], [-3.96, 0.0, 6.58], [-1.98, 1.14, 7.32], [-3.95, 2.28, 8.16], [-1.98, 1.14, 9.67], [-3.95, 2.28, 10.49], [-3.95, 0.0, 11.31], [-3.95, 2.28, 12.92], [-3.95, 0.0, 13.73], [-1.98, 1.14, 14.53], [-3.95, 0.0, 16.15], [-1.98, 1.14, 16.95], [-3.95, 2.28, 17.76], [-1.97, 1.14, 19.37], [-3.95, 2.28, 20.2], [-3.95, -0.02, 20.98], [-3.96, 2.24, 22.53], [-3.94, -0.04, 23.35], [-1.95, 1.12, 24.02], [-5.93, 3.42, 6.58], [-3.96, 4.56, 7.32], [-5.93, -1.14, 8.16], [-3.95, 4.56, 9.67], [-5.93, -1.14, 10.49], [-5.93, 3.42, 11.31], [-5.93, -1.14, 12.92], [-5.93, 3.42, 13.73], [-3.95, 4.56, 14.53], [-5.93, 3.42, 16.15], [-3.95, 4.56, 16.95], [-5.93, -1.14, 17.76], [-3.96, 4.55, 19.37], [-5.93, -1.15, 20.19], [-5.93, 3.42, 21.03], [-5.92, -1.14, 22.53], [-5.91, 3.41, 23.41], [-3.92, 4.55, 23.97], [-0.0, 0.0, 6.58], [-11.86, -2.28, 7.32], [-0.0, 2.28, 8.16], [-11.86, -2.28, 9.67], [-0.0, 2.28, 10.49], [-13.83, 3.42, 11.31], [-13.83, -1.14, 12.92], [-13.83, 3.42, 13.73], [-11.86, -2.28, 14.53], [-13.83, 3.42, 16.15], [-11.86, -2.28, 16.95], [-13.83, -1.14, 17.76], [-11.85, -2.28, 19.37], [-0.0, 2.28, 20.2], [-13.82, -3.42, 21.01], [-0.0, 2.3, 22.52], [-13.81, 3.43, 23.39], [-11.88, -2.23, 24.07], [-1.98, 3.42, 6.58], [-0.0, 4.56, 7.32], [-1.98, 5.71, 8.16], [-13.83, 1.14, 9.67], [-1.98, 5.7, 10.49], [-1.98, 3.42, 11.31], [-1.98, 5.7, 12.92], [-1.98, 3.42, 13.73], [-13.83, 1.14, 14.53], [-1.98, 3.42, 16.15], [-13.83, 1.14, 16.95], [-1.98, 5.7, 17.76], [-13.83, 1.14, 19.37], [-1.97, 5.7, 20.19], [-1.98, 3.43, 21.01], [-1.96, 5.72, 22.51], [-1.96, 3.44, 23.39], [-0.02, 4.61, 24.05], [-9.43, 2.12, 38.22], [-7.61, 3.85, 37.9], [-12.75, 0.34, 38.06], [-13.62, -2.33, 37.96], [-11.75, 2.91, 37.64], [-10.05, -2.05, 37.61], [-10.55, 0.32, 36.77], [-7.82, 1.22, 36.41], [-8.27, 3.7, 35.59], [-13.42, -3.03, 35.39], [-11.52, 2.18, 35.29], [-12.51, -0.56, 35.29], [-10.64, -2.2, 35.03], [-8.91, -0.37, 34.89], [-9.33, 2.09, 34.01], [-13.47, 1.28, 33.74], [-6.97, -1.37, 32.94], [-12.16, -1.25, 32.72], [-10.26, 3.97, 32.59], [-11.27, 1.22, 32.51], [-9.37, -0.41, 32.38], [-7.65, 1.42, 32.16], [-8.06, 3.91, 31.34], [-12.19, 3.1, 31.03], [-12.65, -1.27, 30.24], [-10.88, 0.54, 30.04], [-8.95, -1.07, 29.84], [-9.97, 2.97, 29.86], [-8.06, 1.39, 29.67], [-13.3, 1.54, 29.42], [-13.69, -2.82, 28.57], [-10.94, -2.03, 28.53], [-11.35, 0.52, 27.57], [-9.64, 2.45, 27.41], [-7.74, 0.82, 27.14], [-8.75, -2.04, 27.13], [-13.72, 1.48, 26.98], [-11.93, 3.23, 26.74], [-12.37, -1.22, 26.21], [-9.61, -0.16, 25.91], [-2.52, 3.83, 38.22], [-0.69, 5.56, 37.9], [-5.83, 2.05, 38.06], [-6.71, -0.62, 37.96], [-4.83, 4.62, 37.64], [-3.14, -0.33, 37.61], [-3.63, 2.03, 36.77], [-0.9, 2.93, 36.41], [-1.35, 5.41, 35.59], [-6.5, -1.32, 35.39], [-4.6, 3.89, 35.29], [-5.6, 1.16, 35.29], [-3.72, -0.48, 35.03], [-1.99, 1.34, 34.89], [-2.41, 3.8, 34.01], [-6.55, 2.99, 33.74], [-0.05, 0.34, 32.94], [-5.24, 0.46, 32.72], [-3.34, 5.68, 32.59], [-4.36, 2.93, 32.51], [-2.45, 1.3, 32.38], [-0.73, 3.13, 32.16], [-1.14, 5.62, 31.34], [-5.27, 4.83, 31.06], [-5.68, 0.44, 30.23], [-3.96, 2.26, 30.05], [-2.05, 0.63, 29.83], [-3.07, 4.73, 29.8], [-1.17, 3.1, 29.67], [-6.36, 3.27, 29.5], [-6.77, -1.08, 28.6], [-4.02, -0.27, 28.38], [-4.44, 2.31, 27.59], [-2.73, 4.14, 27.35], [-0.79, 2.53, 27.1], [-1.82, -0.37, 27.11], [-6.82, 3.22, 27.11], [-5.08, 5.02, 26.64], [-5.51, 0.6, 26.18], [-2.79, 1.58, 25.99]], "relaxed_positions_A": [[-11.86, 0.0, 6.58], [-9.88, 1.14, 7.32], [-11.86, 2.28, 8.16], [-9.88, 1.14, 9.67], [-11.86, 2.28, 10.49], [-11.86, 0.0, 11.31], [-11.86, 2.28, 12.92], [-11.86, 0.0, 13.73], [-9.88, 1.14, 14.53], [-11.86, 0.0, 16.15], [-9.88, 1.14, 16.95], [-11.86, 2.28, 17.76], [-9.88, 1.15, 19.38], [-11.85, 2.29, 20.18], [-11.86, 0.02, 21.0], [-11.84, 2.33, 22.57], [-11.89, 0.04, 23.37], [-9.92, 1.14, 24.14], [-7.91, 0.0, 6.58], [-5.93, 1.14, 7.32], [-7.91, 2.28, 8.16], [-5.93, 1.14, 9.67], [-7.91, 2.28, 10.49], [-7.9, 0.0, 11.31], [-7.9, 2.28, 12.92], [-7.9, 0.0, 13.73], [-5.93, 1.14, 14.53], [-7.9, 0.0, 16.15], [-5.93, 1.14, 16.95], [-7.9, 2.28, 17.76], [-5.94, 1.14, 19.38], [-7.91, 2.28, 20.19], [-7.92, -0.02, 20.99], [-7.91, 2.24, 22.57], [-7.91, -0.04, 23.36], [-5.95, 1.1, 24.13], [-9.89, 3.42, 6.58], [-7.91, 4.56, 7.32], [-9.88, -1.14, 8.16], [-7.9, 4.56, 9.67], [-9.88, -1.14, 10.49], [-9.88, 3.42, 11.31], [-9.88, -1.14, 12.92], [-9.88, 3.42, 13.73], [-7.9, 4.56, 14.53], [-9.88, 3.42, 16.15], [-7.9, 4.56, 16.95], [-9.88, -1.14, 17.76], [-7.91, 4.55, 19.37], [-9.89, -1.14, 20.18], [-9.87, 3.43, 21.03], [-9.91, -1.15, 22.56], [-9.85, 3.44, 23.41], [-7.89, 4.53, 24.0], [-3.96, 0.0, 6.58], [-1.98, 1.14, 7.32], [-3.95, 2.28, 8.16], [-1.98, 1.14, 9.67], [-3.95, 2.28, 10.49], [-3.95, 0.0, 11.31], [-3.95, 2.28, 12.92], [-3.95, 0.0, 13.73], [-1.98, 1.14, 14.53], [-3.95, 0.0, 16.15], [-1.98, 1.14, 16.95], [-3.95, 2.28, 17.76], [-1.97, 1.14, 19.38], [-3.96, 2.28, 20.19], [-3.95, -0.01, 20.98], [-3.97, 2.25, 22.56], [-3.95, -0.04, 23.34], [-1.97, 1.12, 24.06], [-5.93, 3.42, 6.58], [-3.96, 4.56, 7.32], [-5.93, -1.14, 8.16], [-3.95, 4.56, 9.67], [-5.93, -1.14, 10.49], [-5.93, 3.42, 11.31], [-5.93, -1.14, 12.92], [-5.93, 3.42, 13.73], [-3.95, 4.56, 14.53], [-5.93, 3.42, 16.15], [-3.95, 4.56, 16.95], [-5.93, -1.14, 17.76], [-3.96, 4.55, 19.37], [-5.93, -1.15, 20.17], [-5.94, 3.42, 21.02], [-5.92, -1.14, 22.54], [-5.92, 3.42, 23.39], [-3.94, 4.55, 24.04], [-0.0, 0.0, 6.58], [-11.86, -2.28, 7.32], [-0.0, 2.28, 8.16], [-11.86, -2.28, 9.67], [-0.0, 2.28, 10.49], [-13.83, 3.42, 11.31], [-13.83, -1.14, 12.92], [-13.83, 3.42, 13.73], [-11.86, -2.28, 14.53], [-13.83, 3.42, 16.15], [-11.86, -2.28, 16.95], [-13.83, -1.14, 17.76], [-11.86, -2.28, 19.38], [-0.01, 2.29, 20.18], [-13.83, -3.42, 21.01], [0.0, 2.29, 22.55], [-13.83, 3.42, 23.38], [-11.9, -2.24, 24.19], [-1.98, 3.42, 6.58], [-0.0, 4.56, 7.32], [-1.98, 5.71, 8.16], [-13.83, 1.14, 9.67], [-1.98, 5.7, 10.49], [-1.98, 3.42, 11.31], [-1.98, 5.7, 12.92], [-1.98, 3.42, 13.73], [-13.83, 1.14, 14.53], [-1.98, 3.42, 16.15], [-13.83, 1.14, 16.95], [-1.98, 5.7, 17.76], [-13.83, 1.14, 19.37], [-1.97, 5.7, 20.17], [-1.98, 3.42, 21.01], [-1.97, 5.71, 22.54], [-1.97, 3.45, 23.38], [-0.01, 4.6, 24.07], [-9.39, 2.14, 38.28], [-7.56, 3.87, 37.96], [-12.71, 0.36, 38.12], [-13.58, -2.31, 38.02], [-11.71, 2.93, 37.7], [-10.01, -2.02, 37.67], [-10.51, 0.34, 36.83], [-7.78, 1.24, 36.48], [-8.22, 3.73, 35.65], [-13.38, -3.01, 35.45], [-11.47, 2.2, 35.36], [-12.47, -0.53, 35.35], [-10.6, -2.17, 35.1], [-8.87, -0.35, 34.95], [-9.29, 2.11, 34.07], [-13.42, 1.3, 33.81], [-6.93, -1.35, 33.0], [-12.12, -1.23, 32.78], [-10.21, 3.99, 32.65], [-11.23, 1.24, 32.57], [-9.33, -0.39, 32.44], [-7.61, 1.44, 32.22], [-8.02, 3.93, 31.4], [-12.15, 3.12, 31.11], [-12.62, -1.25, 30.3], [-10.86, 0.57, 30.09], [-8.93, -1.04, 29.91], [-9.94, 3.01, 29.92], [-8.03, 1.42, 29.72], [-13.27, 1.58, 29.51], [-13.69, -2.79, 28.62], [-10.91, -1.99, 28.57], [-11.4, 0.52, 27.6], [-9.62, 2.47, 27.48], [-7.75, 0.84, 27.18], [-8.73, -2.03, 27.11], [-13.76, 1.48, 27.09], [-11.92, 3.19, 26.88], [-12.35, -1.29, 26.23], [-9.65, -0.12, 25.99], [-2.47, 3.86, 38.28], [-0.65, 5.58, 37.96], [-5.79, 2.08, 38.12], [-6.66, -0.6, 38.02], [-4.79, 4.64, 37.7], [-3.09, -0.31, 37.67], [-3.59, 2.05, 36.83], [-0.86, 2.95, 36.48], [-1.31, 5.44, 35.65], [-6.46, -1.3, 35.45], [-4.56, 3.91, 35.36], [-5.55, 1.18, 35.35], [-3.68, -0.46, 35.1], [-1.95, 1.36, 34.95], [-2.37, 3.82, 34.07], [-6.51, 3.01, 33.81], [-0.01, 0.36, 33.0], [-5.2, 0.48, 32.78], [-3.3, 5.7, 32.65], [-4.31, 2.95, 32.57], [-2.41, 1.32, 32.44], [-0.69, 3.15, 32.22], [-1.1, 5.65, 31.4], [-5.23, 4.85, 31.13], [-5.67, 0.46, 30.29], [-3.94, 2.29, 30.1], [-2.04, 0.66, 29.9], [-3.04, 4.74, 29.87], [-1.12, 3.13, 29.72], [-6.32, 3.3, 29.56], [-6.76, -1.07, 28.64], [-4.02, -0.26, 28.44], [-4.45, 2.29, 27.62], [-2.72, 4.13, 27.42], [-0.78, 2.55, 27.14], [-1.84, -0.39, 27.17], [-6.83, 3.21, 27.17], [-5.06, 5.01, 26.69], [-5.52, 0.57, 26.21], [-2.78, 1.57, 26.04]], "largest_force_eV_per_A": 0.076}, "run_times": ["structure search with the learned potential PET-MAD and D3 (206 atoms): 731 s on 16 vCPUs (AMD EPYC).", "r²SCAN+rVV10 potentials and edges of a bulk crystal in our DFT code (3 atoms): 4 s on 16 vCPUs (AMD EPYC).", "HSE06 band edges of a bulk crystal in our DFT code (3 atoms): 6 s on 16 vCPUs (AMD EPYC).", "r²SCAN+rVV10 relaxation of a slab in our DFT code, 7 runs (80 to 206 atoms): 99 to 2,825 s each on 16 vCPUs (AMD EPYC).", "r²SCAN+rVV10 single point of a slab in our DFT code, 3 runs (206 atoms): 308 to 373 s each on 60 vCPUs (AMD EPYC, Intel Xeon).", "r²SCAN+rVV10 single point of a slab in our DFT code, 4 runs (80 to 126 atoms): 47 to 127 s each on 16 vCPUs (AMD EPYC)."]}